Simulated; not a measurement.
{"subject": "Diffusion of S along the Σ9 (114)[1-10] symmetric tilt boundary of Rh (fcc)", "series": ["Solutes and the host's own atoms diffusing along the Σ9 (114)[1-10] symmetric tilt boundary of Rh (fcc), in which the moving element changes", "Diffusion of S along grain boundaries of Rh (fcc), in which the boundary changes", "Diffusion of S along the Σ9 (114)[1-10] symmetric tilt boundary of metals, in which the host changes"], "method": "Plane-wave PAW r²SCAN, at a cutoff of 450 eV, with no spin–orbit coupling, zero-point energy, tunnelling or entropy. The periodic cell has 216 sites and one defect, 10.7 Å from its images. Its size is fixed, as are the atoms at its second boundary, 12.3 Å away. The perfect crystal's cell has 108 sites, and meshes that are about as dense. A learned potential proposed the defect's forms and the hops between them, some of several atoms at once, within about 4.5 Å of the boundary. An optimiser of ours then relaxed on r²SCAN's forces the forms that might be lowest, and the forms and saddles of the lowest routes, aiming at 0.03 eV/Å, on 4 k-points and with a Gaussian smearing of 0.25 eV. Those runs had no spin. It passed by those of the host's hops that the potential, corrected by the case's DFT results, put about 0.3 eV or more under their route's top. Hops in which atoms pass from site to site in a ring round the cell were left out. Each relaxed hop was traced from end to end, in steps that move no atom by more than about 1 Å, so a short one may have no points but its ends and its top. No frequencies were calculated. Each energy is a single point on 20 k-points, with a search for lower electronic states, extrapolated from a smearing of 0.15 eV. There the program solves a few k-points and interpolates to the rest, and the search's trials take a coarser mesh. The other methods are such single points on r²SCAN's deciding structures, on 20 k-points, scaled to their own volume of Rh: PBEsol (360 eV, lengths × 0.9943) and RPBE (360 eV, lengths × 1.0142). Lengths, charges and moments are r²SCAN's. A route is a chain of hops that carries S on without end, at least partly along the named direction, and its migration barrier is its highest point over that defect's lowest form. A guest and its vacancy or extra atom travel together, within about half the cell's width, so routes on which they part are left out. Each activation energy counts from the lowest state in its own cell, so where the boundary binds the mover it can have a higher one than the crystal and still carry more. An activation energy adds the cost of forming that defect from the lowest state of S in the same cell, with the host's atoms taken from or given to the perfect crystal.", "known_errors": "In random cases without a gap, a second search, twice as hard and on another potential, changed the easiest direction's value by 0.03 eV on average (2% of the mean value), and by over 0.1 eV in 4 of 32, and the other direction's by 0.02 eV on average (1% of the mean value), and by over 0.1 eV in 3 of 32. In tests, mostly of metals' grain boundaries, a new search in a cell of about twice the area changed the easiest direction's value by 0.15 eV on average (8% of the mean value), and by over 0.1 eV in 7 of 12, and the other direction's by 0.13 eV on average (6% of the mean value), and by over 0.1 eV in 3 of 11. One ordered boundary or interface at 0 K isn't a real one, which is more disordered and has many routes.", "lab_check": "This sort missed its lab check, of activation energies in metals. Differences between guests in one metal were off by 0.41 eV, or 148% of their measured size. Differences between metals' self-diffusion were off by 0.50 eV, or 54% of their measured size. Most guests' measurements are of the triple product, which includes segregation, and were compared with the route's top over the guest in the perfect crystal. The median of three of our higher-energy boundaries stood for a polycrystal. Each was taken in its easiest direction, though a real polycrystal needs the harder ones too.", "clean_boundary": {"method": "r²SCAN", "crystal": "fcc", "sigma": 9, "disorientation_deg": 38.94, "energy_J_m2": 1.258, "excess_volume_A": 0.16, "work_of_separation_J_m2": 4.35, "roomiest_hole_radius_A": 2.01, "roomiest_hole_radius_in_the_bulk_A": 1.9, "repeat_in_coincidence_cells": 1, "found_by": "A search of 1,774 trials on interatomic potentials, ranked by the learned PET-MAD, varied the grains' slide, the boundary's number of atoms and its repeat, at the crystal's composition. r²SCAN relaxed the lowest candidates, and this is the lowest of those that ended soundly, or the simplest that ties with it. Another form lies within 3% of its energy."}, "in_the_perfect_crystal": [{"defect": "S on a site", "searched": {"PET-MAD": {"starts": 5, "forms": 1}, "r²SCAN": {"forms": 1}}, "forms": [{"form": "A", "S": {"neighbours_A": {"Rh": [2.33, 2.34, 2.34, 2.34]}, "next_atom_beyond_those_A": 2.76, "Voronoi_volume_A3": 13.6, "from_the_nearest_Rh_site_A": 0.58, "Bader_charge_e": -0.33}, "over_the_lowest_form_eV": {"r²SCAN": 0.0}}], "lowest_form_over_the_lowest_state_of_S_here_eV": {"r²SCAN": 0.0, "PBEsol": 0.0, "RPBE": 0.0}}, {"defect": "S in place of Rh, with one Rh vacancy", "searched": {"PET-MAD": {"starts": 20, "forms": 13, "paths": 156}, "r²SCAN": {"forms": 2, "paths": 8, "further_tops_looked_at": 1}}, "forms": [{"form": "A", "S": {"neighbours_A": {"Rh": [2.31, 2.31, 2.32, 2.32]}, "next_atom_beyond_those_A": 2.85, "Voronoi_volume_A3": 15.9, "from_the_nearest_Rh_site_A": 0.9, "Bader_charge_e": -0.32}, "emptiest_Rh_site_before_it_was_emptied": {"neighbours_A": {"Rh": [2.69, 2.69, 2.69, 2.69, 2.69, 2.69, 2.69, 2.69, 2.69, 2.69, 2.69, 2.69]}, "next_atom_beyond_those_A": 3.8, "Voronoi_volume_A3": 13.7}, "nearest_atom_to_that_site_now_A": 1.79, "S_to_that_A": 1.79, "over_the_lowest_form_eV": {"r²SCAN": 0.0}}, {"form": "B", "S": {"neighbours_A": {"Rh": [2.29, 2.29, 2.42, 2.43]}, "next_atom_beyond_those_A": 2.76, "Voronoi_volume_A3": 14.8, "from_the_nearest_Rh_site_A": 0.54, "Bader_charge_e": -0.34}, "emptiest_Rh_site_before_it_was_emptied": {"neighbours_A": {"Rh": [2.69, 2.69, 2.69, 2.69, 2.69, 2.69, 2.69, 2.69, 2.69, 2.69, 2.69, 2.69]}, "next_atom_beyond_those_A": 3.8, "Voronoi_volume_A3": 13.7}, "nearest_atom_to_that_site_now_A": 2.57, "S_to_that_A": 2.57, "over_the_lowest_form_eV": {"r²SCAN": 0.26}}], "lowest_form_over_the_lowest_state_of_S_here_eV": {"r²SCAN": 1.12, "PBEsol": 1.4, "RPBE": 1.11}, "main_hops": [{"hop": 1, "between_forms": ["B", "A"], "atoms_that_move_A": [["S", 1.7]], "S_at_the_top": {"neighbours_A": {"Rh": [2.27, 2.32, 2.45, 2.57, 2.66, 2.81, 2.86]}, "next_atom_beyond_those_A": 2.94, "Voronoi_volume_A3": 15.0, "Bader_charge_e": -0.35}, "top_over_its_two_ends_eV": {"r²SCAN": [0.01, 0.26]}, "top_over_the_lowest_form_eV": {"r²SCAN": 0.26}}, {"hop": 2, "between_forms": ["B", "A"], "atoms_that_move_A": [["Rh", 2.61]], "Rh_at_the_top": {"neighbours_A": {"S": [2.23], "Rh": [2.47, 2.56, 2.64, 2.64, 2.85]}, "next_atom_beyond_those_A": 3.08, "Voronoi_volume_A3": 17.2, "Bader_charge_e": 0.13}, "top_over_its_two_ends_eV": {"r²SCAN": [0.79, 1.05]}, "top_over_the_lowest_form_eV": {"r²SCAN": 1.05}}], "lowest_route_in_any_direction": {"hops_in_a_repeat": 6, "repeat_A": 2.69, "highest_hop": 2, "migration_barrier_eV": {"r²SCAN": 1.05, "PBEsol": 1.11, "RPBE": 0.96}}}, {"defect": "S as an interstitial, or on a site beside an interstitial Rh atom", "searched": {"PET-MAD": {"starts": 45, "forms": 3, "paths": 24}, "r²SCAN": {"forms": 2, "paths": 1}}, "forms": [{"form": "A", "S": {"neighbours_A": {"Rh": [2.13, 2.13, 2.13, 2.13, 2.13, 2.13]}, "next_atom_beyond_those_A": 3.34, "Voronoi_volume_A3": 9.7, "from_the_nearest_Rh_site_A": 1.9, "Bader_charge_e": -0.2}, "over_the_lowest_form_eV": {"r²SCAN": 0.0}}, {"form": "B", "S": {"neighbours_A": {"Rh": [2.04, 2.04, 2.04, 2.04]}, "next_atom_beyond_those_A": 3.17, "Voronoi_volume_A3": 11.7, "from_the_nearest_Rh_site_A": 1.64, "Bader_charge_e": -0.05}, "over_the_lowest_form_eV": {"r²SCAN": 1.39}}], "lowest_form_over_the_lowest_state_of_S_here_eV": {"r²SCAN": 0.86, "PBEsol": 1.03, "RPBE": 0.73}, "main_hops": [{"hop": 1, "between_forms": ["B", "A"], "atoms_that_move_A": [["S", 1.64]], "S_at_the_top": {"neighbours_A": {"Rh": [2.01, 2.01, 2.02, 2.27]}, "next_atom_beyond_those_A": 2.67, "Voronoi_volume_A3": 10.9, "Bader_charge_e": -0.14}, "top_over_its_two_ends_eV": {"r²SCAN": [0.48, 1.87]}, "top_over_the_lowest_form_eV": {"r²SCAN": 1.87}}], "lowest_route_in_any_direction": {"hops_in_a_repeat": 2, "repeat_A": 2.69, "highest_hop": 1, "migration_barrier_eV": {"r²SCAN": 1.87, "PBEsol": 1.97, "RPBE": 1.74}}}], "at_the_boundary": [{"defect": "S on a site", "searched": {"PET-MAD": {"starts": 26, "forms": 10}, "r²SCAN": {"forms": 3}}, "forms": [{"form": "A", "S": {"height_A": 0.78, "neighbours_A": {"Rh": [2.26, 2.26, 2.42, 2.42, 2.42, 2.42]}, "next_atom_beyond_those_A": 2.96, "Voronoi_volume_A3": 13.4, "from_the_nearest_Rh_site_A": 0.86, "Bader_charge_e": -0.33}, "over_the_lowest_form_eV": {"r²SCAN": 0.0}}], "lowest_form_over_the_lowest_state_of_S_here_eV": {"r²SCAN": 0.0, "PBEsol": 0.0, "RPBE": 0.0}}, {"defect": "S in place of Rh, with one Rh vacancy", "searched": {"PET-MAD": {"starts": 242, "forms": 255, "paths": 1042}, "r²SCAN": {"forms": 16, "paths": 12, "further_tops_looked_at": 35}}, "forms": [{"form": "A", "S": {"height_A": 1.21, "neighbours_A": {"Rh": [2.28, 2.32, 2.35, 2.35, 2.38, 2.62, 2.63]}, "next_atom_beyond_those_A": 3.5, "Voronoi_volume_A3": 14.6, "from_the_nearest_Rh_site_A": 1.45, "Bader_charge_e": -0.36}, "emptiest_Rh_site_before_it_was_emptied": {"height_A": 0.66, "neighbours_A": {"Rh": [2.57, 2.58, 2.58, 2.6, 2.63, 2.63, 2.69, 2.69, 2.71, 2.71, 3.01]}, "next_atom_beyond_those_A": 3.61, "Voronoi_volume_A3": 13.9}, "nearest_atom_to_that_site_now_A": 1.45, "S_to_that_A": 1.45, "over_the_lowest_form_eV": {"r²SCAN": 0.0}}, {"form": "B", "S": {"height_A": 0.67, "neighbours_A": {"Rh": [2.28, 2.32, 2.36, 2.41, 2.41]}, "next_atom_beyond_those_A": 2.72, "Voronoi_volume_A3": 13.7, "from_the_nearest_Rh_site_A": 0.37, "Bader_charge_e": -0.36}, "emptiest_Rh_site_before_it_was_emptied": {"height_A": 0.66, "neighbours_A": {"Rh": [2.57, 2.58, 2.58, 2.6, 2.63, 2.63, 2.69, 2.69, 2.71, 2.71, 3.01]}, "next_atom_beyond_those_A": 3.61, "Voronoi_volume_A3": 13.9}, "nearest_atom_to_that_site_now_A": 2.31, "S_to_that_A": 2.42, "over_the_lowest_form_eV": {"r²SCAN": 0.22}}, {"form": "C", "S": {"height_A": 1.54, "neighbours_A": {"Rh": [2.26, 2.31, 2.32, 2.32, 2.5, 2.64]}, "next_atom_beyond_those_A": 2.94, "Voronoi_volume_A3": 14.1, "from_the_nearest_Rh_site_A": 0.78, "Bader_charge_e": -0.33}, "emptiest_Rh_site_before_it_was_emptied": {"height_A": 1.08, "neighbours_A": {"Rh": [2.57, 2.58, 2.58, 2.67, 2.67, 2.69, 2.69, 2.83, 2.83, 2.83, 2.83, 2.9]}, "next_atom_beyond_those_A": 3.63, "Voronoi_volume_A3": 14.1}, "nearest_atom_to_that_site_now_A": 2.29, "S_to_that_A": 2.64, "over_the_lowest_form_eV": {"r²SCAN": 0.3}}, {"form": "D", "S": {"height_A": 0.32, "neighbours_A": {"Rh": [2.24, 2.27, 2.32, 2.32, 2.4]}, "next_atom_beyond_those_A": 3.19, "Voronoi_volume_A3": 15.4, "from_the_nearest_Rh_site_A": 1.04, "Bader_charge_e": -0.31}, "emptiest_Rh_site_before_it_was_emptied": {"height_A": 1.08, "neighbours_A": {"Rh": [2.57, 2.58, 2.58, 2.67, 2.67, 2.69, 2.69, 2.83, 2.83, 2.83, 2.83, 2.9]}, "next_atom_beyond_those_A": 3.63, "Voronoi_volume_A3": 14.1}, "nearest_atom_to_that_site_now_A": 1.98, "S_to_that_A": 1.98, "over_the_lowest_form_eV": {"r²SCAN": 0.3}}, {"form": "E", "S": {"height_A": 0.28, "neighbours_A": {"Rh": [2.25, 2.26, 2.26, 2.39, 2.45]}, "next_atom_beyond_those_A": 2.88, "Voronoi_volume_A3": 15.3, "from_the_nearest_Rh_site_A": 1.35, "Bader_charge_e": -0.32}, "emptiest_Rh_site_before_it_was_emptied": {"height_A": 1.08, "neighbours_A": {"Rh": [2.57, 2.58, 2.58, 2.67, 2.67, 2.69, 2.69, 2.83, 2.83, 2.83, 2.83, 2.9]}, "next_atom_beyond_those_A": 3.63, "Voronoi_volume_A3": 14.1}, "nearest_atom_to_that_site_now_A": 1.62, "S_to_that_A": 1.62, "over_the_lowest_form_eV": {"r²SCAN": 0.5}}, {"form": "F", "S": {"height_A": 0.51, "neighbours_A": {"Rh": [2.25, 2.3, 2.34, 2.37, 2.49]}, "next_atom_beyond_those_A": 2.94, "Voronoi_volume_A3": 15.2, "from_the_nearest_Rh_site_A": 0.8, "Bader_charge_e": -0.34}, "emptiest_Rh_site_before_it_was_emptied": {"height_A": 2.24, "neighbours_A": {"Rh": [2.57, 2.6, 2.62, 2.64, 2.64, 2.67, 2.67, 2.67, 2.67, 2.69, 2.69]}, "next_atom_beyond_those_A": 3.67, "Voronoi_volume_A3": 13.7}, "nearest_atom_to_that_site_now_A": 1.94, "S_to_that_A": 1.94, "over_the_lowest_form_eV": {"r²SCAN": 0.5}}, {"form": "G", "S": {"height_A": 1.47, "neighbours_A": {"Rh": [2.3, 2.33, 2.43, 2.45, 2.47, 2.53]}, "next_atom_beyond_those_A": 2.85, "Voronoi_volume_A3": 13.8, "from_the_nearest_Rh_site_A": 0.72, "Bader_charge_e": -0.36}, "emptiest_Rh_site_before_it_was_emptied": {"height_A": 0.06, "neighbours_A": {"Rh": [2.59, 2.59, 2.63, 2.63, 2.67, 2.67, 2.69, 2.69, 2.83, 2.83, 2.85, 2.85]}, "next_atom_beyond_those_A": 3.61, "Voronoi_volume_A3": 14.0}, "nearest_atom_to_that_site_now_A": 2.47, "S_to_that_A": 3.46, "over_the_lowest_form_eV": {"r²SCAN": 0.78}}], "lowest_form_over_the_lowest_state_of_S_here_eV": {"r²SCAN": 0.74, "PBEsol": 0.87, "RPBE": 0.71}, "main_hops": [{"hop": 1, "between_forms": ["one that isn't listed", "one that isn't listed"], "atoms_that_move_A": [["Rh", 1.97], ["S", 0.89]], "S_at_the_top": {"height_A": 0.74, "neighbours_A": {"Rh": [2.21, 2.33, 2.38, 2.39, 2.39, 2.55, 2.57]}, "next_atom_beyond_those_A": 3.03, "Voronoi_volume_A3": 12.5, "Bader_charge_e": -0.36}, "top_over_the_lowest_form_eV": {"r²SCAN": 0.89}}, {"hop": 2, "between_forms": ["B", "D"], "atoms_that_move_A": [["Rh", 2.14], ["S", 1.07]], "S_at_the_top": {"height_A": 0.77, "neighbours_A": {"Rh": [2.29, 2.36, 2.37, 2.39, 2.43, 2.55, 2.57]}, "next_atom_beyond_those_A": 2.87, "Voronoi_volume_A3": 12.7, "Bader_charge_e": -0.38}, "top_over_its_two_ends_eV": {"r²SCAN": [0.74, 0.66]}, "top_over_the_lowest_form_eV": {"r²SCAN": 0.96}}, {"hop": 3, "between_forms": ["E", "F"], "atoms_that_move_A": [["Rh", 2.22], ["S", 1.11]], "S_at_the_top": {"height_A": 0.57, "neighbours_A": {"Rh": [2.34, 2.39, 2.42, 2.43, 2.43, 2.43, 2.44]}, "next_atom_beyond_those_A": 2.84, "Voronoi_volume_A3": 12.5, "Bader_charge_e": -0.38}, "top_over_its_two_ends_eV": {"r²SCAN": [0.6, 0.59]}, "top_over_the_lowest_form_eV": {"r²SCAN": 1.09}}, {"hop": 4, "between_forms": ["G", "C"], "atoms_that_move_A": [["Rh", 2.97]], "Rh_at_the_top": {"height_A": 0.84, "neighbours_A": {"S": [2.32], "Rh": [2.5, 2.51, 2.65, 2.66, 2.84, 2.87, 2.92]}, "next_atom_beyond_those_A": 3.1, "Voronoi_volume_A3": 16.4, "Bader_charge_e": 0.08}, "top_over_its_two_ends_eV": {"r²SCAN": [0.63, 1.11]}, "top_over_the_lowest_form_eV": {"r²SCAN": 1.41}}], "lowest_route_along_[1-10]": {"hops_in_a_repeat": 7, "repeat_A": {"[1-10]": 2.69, "[22-1]": 0.0}, "highest_hop": 2, "migration_barrier_eV": {"r²SCAN": 0.96, "PBEsol": 0.98, "RPBE": 0.88}}, "lowest_route_along_[22-1]": {"hops_in_a_repeat": 30, "repeat_A": {"[1-10]": 2.69, "[22-1]": 11.4}, "highest_hop": 4, "migration_barrier_eV": {"r²SCAN": 1.41, "PBEsol": 1.49, "RPBE": 1.3}}}, {"defect": "S as an interstitial, or on a site beside an interstitial Rh atom", "searched": {"PET-MAD": {"starts": 157, "forms": 32, "paths": 279}, "r²SCAN": {"forms": 11, "paths": 5, "further_tops_looked_at": 11}}, "forms": [{"form": "A", "S": {"height_A": 0.99, "neighbours_A": {"Rh": [2.15, 2.15, 2.2, 2.22, 2.27, 2.27]}, "next_atom_beyond_those_A": 3.34, "Voronoi_volume_A3": 11.1, "from_the_nearest_Rh_site_A": 1.83, "Bader_charge_e": -0.26}, "over_the_lowest_form_eV": {"r²SCAN": 0.0}}, {"form": "B", "S": {"height_A": 3.59, "neighbours_A": {"Rh": [2.08, 2.16, 2.16, 2.16, 2.16]}, "next_atom_beyond_those_A": 2.78, "Voronoi_volume_A3": 10.8, "from_the_nearest_Rh_site_A": 1.42, "Bader_charge_e": -0.21}, "over_the_lowest_form_eV": {"r²SCAN": 0.48}}, {"form": "C", "S": {"height_A": 2.95, "neighbours_A": {"Rh": [2.09, 2.09, 2.11, 2.12]}, "next_atom_beyond_those_A": 3.05, "Voronoi_volume_A3": 12.4, "from_the_nearest_Rh_site_A": 1.54, "Bader_charge_e": -0.14}, "over_the_lowest_form_eV": {"r²SCAN": 0.51}}, {"form": "D", "S": {"height_A": 0.89, "neighbours_A": {"Rh": [2.1, 2.16, 2.17, 2.21, 2.21]}, "next_atom_beyond_those_A": 2.78, "Voronoi_volume_A3": 11.2, "from_the_nearest_Rh_site_A": 1.3, "Bader_charge_e": -0.23}, "host_atoms_well_off_their_sites": 1, "over_the_lowest_form_eV": {"r²SCAN": 0.94}}, {"form": "E", "S": {"height_A": 2.01, "neighbours_A": {"Rh": [2.16, 2.16, 2.18, 2.18, 2.18, 2.18, 2.66, 2.69, 2.71]}, "next_atom_beyond_those_A": 3.72, "Voronoi_volume_A3": 9.5, "from_the_nearest_Rh_site_A": 1.99, "Bader_charge_e": -0.29}, "over_the_lowest_form_eV": {"r²SCAN": 1.38}}], "lowest_form_over_the_lowest_state_of_S_here_eV": {"r²SCAN": 0.04, "PBEsol": 0.13, "RPBE": 0.03}, "main_hops": [{"hop": 1, "between_forms": ["B", "C"], "atoms_that_move_A": [["S", 1.5]], "S_at_the_top": {"height_A": 3.2, "neighbours_A": {"Rh": [2.06, 2.12, 2.12, 2.33, 2.55, 2.57]}, "next_atom_beyond_those_A": 2.88, "Voronoi_volume_A3": 11.4, "Bader_charge_e": -0.26}, "top_over_its_two_ends_eV": {"r²SCAN": [0.49, 0.46]}, "top_over_the_lowest_form_eV": {"r²SCAN": 0.97}}, {"hop": 2, "between_forms": ["E", "D"], "atoms_that_move_A": [["S", 2.7], ["Rh", 0.85]], "S_at_the_top": {"height_A": 0.99, "neighbours_A": {"Rh": [2.05, 2.1, 2.1]}, "next_atom_beyond_those_A": 2.44, "Voronoi_volume_A3": 11.8, "Bader_charge_e": -0.24}, "top_over_its_two_ends_eV": {"r²SCAN": [1.11, 1.56]}, "top_over_the_lowest_form_eV": {"r²SCAN": 2.5}}], "lowest_route_along_[1-10]": {"hops_in_a_repeat": 2, "repeat_A": {"[1-10]": 2.69, "[22-1]": 0.0}, "highest_hop": 1, "migration_barrier_eV": {"r²SCAN": 0.97, "PBEsol": 1.02, "RPBE": 0.89}}, "lowest_route_along_[22-1]": {"hops_in_a_repeat": 8, "repeat_A": {"[1-10]": 2.69, "[22-1]": 11.4}, "highest_hop": 2, "migration_barrier_eV": {"r²SCAN": 2.5, "PBEsol": 2.57, "RPBE": 2.27}}}], "result": {"in the perfect crystal": {"carried_in_r²SCAN_by": "S in place of Rh, with one Rh vacancy", "activation_energy_eV": {"r²SCAN": 2.17, "PBEsol": 2.5, "RPBE": 2.07}}, "along [1-10]": {"carried_in_r²SCAN_by": "S as an interstitial, or on a site beside an interstitial Rh atom", "activation_energy_eV": {"r²SCAN": 1.01, "PBEsol": 1.15, "RPBE": 0.92}}, "along [22-1]": {"carried_in_r²SCAN_by": "S in place of Rh, with one Rh vacancy", "activation_energy_eV": {"r²SCAN": 2.15, "PBEsol": 2.35, "RPBE": 2.01}}, "segregation_energy_eV_negative_if_bound": {"r²SCAN": -1.01, "PBEsol": -0.95, "RPBE": -0.86}, "easiest_top_over_the_lowest_state_in_the_perfect_crystal_eV": {"r²SCAN": 0.0, "PBEsol": 0.2, "RPBE": 0.06}, "easiest_direction_less_the_perfect_crystal_eV": {"r²SCAN": -1.16, "PBEsol": -1.36, "RPBE": -1.15}, "agreement": "The methods agree on the sign. In r²SCAN, PBEsol and RPBE the activation energy is lower along the boundary. They span 0.21 eV, or 15% of the largest.", "with_the_segregation_energy_counted": {"about": "That difference plus the segregation energy is the change in the activation energy of the flux of S, while it's dilute and in equilibrium with the perfect crystal. A strongly bound one soon fills its sites, and then gains less.", "easiest_direction_less_the_perfect_crystal_eV": {"r²SCAN": -2.17, "PBEsol": -2.31, "RPBE": -2.02}, "agreement": "The methods agree on the sign. In r²SCAN, PBEsol and RPBE that flux has a lower activation energy along the boundary. They span 0.29 eV, or 13% of the largest."}, "log10_rates": {"about": "The common logarithm of (kT/h) exp(−E/kT), per second, with that activation energy as E. The prefactor is assumed, and entropies and correlation are left out, so it may be off by a few powers of ten.", "at_100_C": {"easiest direction": {"r²SCAN": -0.8, "PBEsol": -2.6, "RPBE": 0.5, "spread": 3.1}, "perfect crystal": {"r²SCAN": -16.4, "PBEsol": -20.9, "RPBE": -15.1, "spread": 5.8}}, "at_400_C": {"easiest direction": {"r²SCAN": 5.6, "PBEsol": 4.5, "RPBE": 6.3, "spread": 1.8}, "perfect crystal": {"r²SCAN": -3.1, "PBEsol": -5.6, "RPBE": -2.4, "spread": 3.2}}}}, "structures": {"of": "S as an interstitial, or on a site beside an interstitial Rh atom, at the boundary, relaxed in r²SCAN", "cell_A": [[10.7498, 0.0, 0.0], [5.3749, 11.4019, 0.0], [0.0, 0.0, 24.5042]], "boundary_at_z_A": 12.25, "symbols": "Rh Rh Rh Rh Rh Rh Rh Rh Rh Rh Rh Rh Rh Rh Rh Rh Rh Rh Rh Rh Rh Rh Rh Rh Rh Rh Rh Rh Rh Rh Rh Rh Rh Rh Rh Rh Rh Rh Rh Rh Rh Rh Rh Rh Rh Rh Rh Rh Rh Rh Rh Rh Rh Rh Rh Rh Rh Rh Rh Rh Rh Rh Rh Rh Rh Rh Rh Rh Rh Rh Rh Rh Rh Rh Rh Rh Rh Rh Rh Rh Rh Rh Rh Rh Rh Rh Rh Rh Rh Rh Rh Rh Rh Rh Rh Rh Rh Rh Rh Rh Rh Rh Rh Rh Rh Rh Rh Rh Rh Rh Rh Rh Rh Rh Rh Rh Rh Rh Rh Rh Rh Rh Rh Rh Rh Rh Rh Rh Rh Rh Rh Rh Rh Rh Rh Rh Rh Rh Rh Rh Rh Rh Rh Rh Rh Rh Rh Rh Rh Rh Rh Rh Rh Rh Rh Rh Rh Rh Rh Rh Rh Rh Rh Rh Rh Rh Rh Rh Rh Rh Rh Rh Rh Rh Rh Rh Rh Rh Rh Rh Rh Rh Rh Rh Rh Rh Rh Rh Rh Rh Rh Rh Rh Rh Rh Rh Rh Rh Rh Rh Rh Rh Rh Rh Rh Rh Rh Rh Rh Rh Rh Rh Rh Rh Rh Rh S", "lowest_form_A": [[0.67, 2.84, 0.06], [0.67, 10.68, 0.66], [0.67, 6.33, 1.08], [2.02, 1.38, 1.73], [0.67, 7.08, 22.78], [2.02, 0.63, 23.42], [2.02, 4.98, 23.85], [2.02, 8.54, 24.44], [3.36, 2.84, 0.06], [3.36, 10.68, 0.66], [3.36, 6.33, 1.08], [4.7, 1.38, 1.73], [3.36, 7.08, 22.78], [4.7, 0.63, 23.42], [4.7, 4.98, 23.85], [4.7, 8.54, 24.44], [6.05, 2.84, 0.06], [6.05, 10.68, 0.66], [6.05, 6.33, 1.08], [7.39, 1.38, 1.73], [6.05, 7.08, 22.78], [7.39, 0.63, 23.42], [7.39, 4.98, 23.85], [7.39, 8.54, 24.44], [8.73, 2.84, 0.06], [8.73, 10.68, 0.66], [8.73, 6.33, 1.08], [10.08, 1.38, 1.73], [8.73, 7.08, 22.78], [10.08, 0.63, 23.42], [10.08, 4.98, 23.85], [10.08, 8.54, 24.44], [2.02, 4.13, 2.21], [0.67, 8.63, 2.23], [0.67, 11.07, 3.18], [2.02, 6.63, 3.36], [0.67, 2.28, 3.83], [2.02, 9.17, 4.42], [0.67, 4.74, 4.63], [2.02, 0.4, 5.3], [0.67, 7.24, 5.6], [2.02, 2.88, 6.1], [0.67, 9.9, 6.58], [2.02, 5.34, 6.88], [0.67, 1.01, 7.55], [2.02, 7.95, 7.77], [0.67, 3.47, 8.37], [2.02, 10.51, 8.82], [0.67, 6.06, 9.02], [0.64, 8.54, 9.92], [2.02, 1.6, 9.93], [2.02, 4.3, 10.48], [0.65, 10.92, 11.06], [0.66, 2.72, 12.11], [2.02, 8.85, 12.08], [2.02, 0.62, 12.96], [2.02, 4.76, 13.14], [0.67, 9.97, 14.05], [0.51, 7.33, 14.73], [2.02, 2.68, 14.5], [2.02, 0.29, 15.5], [0.67, 4.75, 15.62], [2.02, 9.16, 16.19], [0.67, 2.22, 16.7], [2.01, 6.64, 16.96], [0.67, 11.02, 17.62], [2.02, 4.16, 17.88], [0.67, 8.54, 18.42], [2.02, 1.53, 18.9], [0.67, 6.06, 19.2], [2.02, 10.42, 19.88], [0.67, 3.46, 20.07], [2.02, 7.96, 20.68], [0.67, 0.92, 21.14], [2.02, 5.36, 21.32], [2.02, 2.92, 22.27], [0.67, 9.82, 22.3], [4.7, 4.13, 2.21], [3.36, 8.63, 2.23], [3.36, 11.07, 3.18], [4.7, 6.63, 3.36], [3.36, 2.28, 3.83], [4.7, 9.17, 4.42], [3.36, 4.74, 4.63], [4.7, 0.4, 5.3], [3.36, 7.24, 5.6], [4.71, 2.88, 6.1], [3.36, 9.9, 6.58], [4.71, 5.35, 6.9], [3.36, 1.01, 7.55], [4.72, 7.95, 7.77], [3.36, 3.47, 8.37], [4.71, 10.52, 8.81], [3.36, 6.06, 9.02], [3.39, 8.54, 9.92], [4.7, 1.63, 9.92], [4.7, 4.35, 10.53], [3.38, 10.92, 11.06], [3.43, 6.47, 11.54], [3.37, 2.72, 12.11], [4.72, 8.68, 12.25], [4.7, 0.65, 12.95], [4.73, 5.04, 13.32], [3.36, 9.97, 14.05], [3.52, 7.33, 14.73], [4.7, 2.75, 14.47], [4.7, 0.32, 15.48], [3.36, 4.75, 15.62], [4.73, 9.15, 16.2], [3.36, 2.22, 16.7], [4.73, 6.65, 16.98], [3.36, 11.02, 17.62], [4.7, 4.16, 17.88], [3.36, 8.54, 18.42], [4.7, 1.53, 18.89], [3.36, 6.06, 19.2], [4.7, 10.42, 19.88], [3.36, 3.46, 20.07], [4.7, 7.96, 20.68], [3.36, 0.92, 21.14], [4.71, 5.35, 21.32], [4.7, 2.92, 22.27], [3.36, 9.82, 22.3], [7.39, 4.13, 2.21], [6.04, 8.63, 2.23], [6.05, 11.07, 3.18], [7.39, 6.63, 3.36], [6.05, 2.28, 3.83], [7.39, 9.17, 4.42], [6.05, 4.74, 4.64], [7.39, 0.4, 5.3], [6.05, 7.24, 5.6], [7.39, 2.87, 6.11], [6.05, 9.9, 6.58], [7.39, 5.35, 6.91], [6.05, 1.01, 7.56], [7.39, 7.95, 7.78], [6.05, 3.48, 8.4], [7.39, 10.5, 8.82], [6.05, 6.07, 9.06], [6.05, 8.52, 9.98], [7.39, 1.63, 9.95], [7.39, 4.36, 10.54], [6.05, 10.86, 11.1], [6.06, 6.47, 11.61], [6.05, 2.8, 12.15], [7.39, 8.63, 12.28], [7.39, 0.65, 12.93], [7.39, 5.06, 13.32], [6.04, 9.96, 14.05], [6.08, 7.25, 14.46], [7.39, 2.75, 14.47], [7.39, 0.32, 15.47], [6.04, 4.76, 15.62], [7.39, 9.11, 16.16], [6.05, 2.23, 16.69], [7.39, 6.64, 16.93], [6.05, 11.02, 17.63], [7.39, 4.16, 17.88], [6.05, 8.54, 18.43], [7.39, 1.52, 18.88], [6.06, 6.06, 19.21], [7.39, 10.42, 19.89], [6.04, 3.46, 20.07], [7.39, 7.96, 20.68], [6.05, 0.92, 21.14], [7.39, 5.35, 21.33], [7.39, 2.92, 22.27], [6.05, 9.82, 22.29], [10.08, 4.13, 2.21], [8.73, 8.63, 2.23], [8.74, 11.07, 3.18], [10.08, 6.63, 3.36], [8.73, 2.28, 3.83], [10.08, 9.17, 4.42], [8.73, 4.74, 4.64], [10.08, 0.4, 5.3], [8.73, 7.24, 5.6], [10.07, 2.88, 6.1], [8.73, 9.9, 6.58], [10.07, 5.35, 6.9], [8.73, 1.01, 7.56], [10.06, 7.95, 7.77], [8.73, 3.48, 8.4], [10.07, 10.52, 8.81], [8.73, 6.07, 9.06], [8.73, 8.52, 9.98], [10.08, 1.63, 9.92], [10.08, 4.34, 10.53], [8.73, 10.86, 11.1], [8.72, 6.47, 11.61], [8.73, 2.8, 12.15], [10.06, 8.68, 12.25], [10.07, 0.65, 12.95], [10.05, 5.04, 13.32], [8.74, 9.96, 14.05], [8.7, 7.25, 14.46], [10.08, 2.75, 14.47], [10.08, 0.32, 15.48], [8.74, 4.76, 15.62], [10.05, 9.15, 16.21], [8.73, 2.23, 16.69], [10.05, 6.65, 16.98], [8.73, 11.02, 17.63], [10.08, 4.16, 17.88], [8.73, 8.54, 18.43], [10.08, 1.53, 18.89], [8.72, 6.06, 19.21], [10.08, 10.42, 19.88], [8.73, 3.46, 20.07], [10.08, 7.96, 20.68], [8.73, 0.92, 21.14], [10.07, 5.35, 21.32], [10.08, 2.92, 22.27], [8.73, 9.82, 22.29], [0.6, 6.47, 11.54], [2.02, 6.98, 13.24]], "top_of_the_easiest_route_A": [[0.67, 2.84, 0.06], [0.67, 10.68, 0.66], [0.67, 6.33, 1.08], [2.02, 1.38, 1.73], [0.67, 7.08, 22.78], [2.02, 0.63, 23.42], [2.02, 4.98, 23.85], [2.02, 8.54, 24.44], [3.36, 2.84, 0.06], [3.36, 10.68, 0.66], [3.36, 6.33, 1.08], [4.7, 1.38, 1.73], [3.36, 7.08, 22.78], [4.7, 0.63, 23.42], [4.7, 4.98, 23.85], [4.7, 8.54, 24.44], [6.05, 2.84, 0.06], [6.05, 10.68, 0.66], [6.05, 6.33, 1.08], [7.39, 1.38, 1.73], [6.05, 7.08, 22.78], [7.39, 0.63, 23.42], [7.39, 4.98, 23.85], [7.39, 8.54, 24.44], [8.73, 2.84, 0.06], [8.73, 10.68, 0.66], [8.73, 6.33, 1.08], [10.08, 1.38, 1.73], [8.73, 7.08, 22.78], [10.08, 0.63, 23.42], [10.08, 4.98, 23.85], [10.08, 8.54, 24.44], [2.01, 4.12, 2.21], [0.67, 8.62, 2.23], [0.67, 11.06, 3.18], [2.01, 6.62, 3.36], [0.66, 2.27, 3.83], [2.01, 9.16, 4.42], [0.66, 4.73, 4.63], [2.01, 0.39, 5.3], [0.66, 7.23, 5.6], [2.0, 2.86, 6.1], [0.66, 9.88, 6.59], [1.99, 5.33, 6.89], [0.66, 0.99, 7.56], [1.99, 7.94, 7.76], [0.65, 3.46, 8.38], [2.0, 10.5, 8.82], [0.66, 6.05, 9.04], [0.64, 8.51, 9.94], [2.0, 1.57, 9.94], [2.0, 4.3, 10.47], [0.64, 10.86, 11.08], [0.68, 6.47, 11.6], [0.64, 2.71, 12.09], [1.97, 8.77, 12.11], [2.0, 0.63, 12.94], [1.97, 4.77, 13.09], [0.66, 9.97, 14.02], [0.41, 7.32, 14.58], [2.0, 2.7, 14.48], [2.01, 0.3, 15.48], [0.67, 4.77, 15.57], [2.0, 9.16, 16.16], [0.68, 2.24, 16.69], [2.01, 6.65, 16.93], [0.68, 11.03, 17.61], [2.02, 4.17, 17.87], [0.67, 8.55, 18.42], [2.04, 1.56, 18.9], [0.68, 6.07, 19.19], [2.02, 10.43, 19.88], [0.67, 3.48, 20.06], [2.02, 7.97, 20.68], [0.68, 0.93, 21.14], [2.01, 5.36, 21.32], [2.02, 2.93, 22.27], [0.67, 9.83, 22.29], [4.7, 4.12, 2.21], [3.35, 8.62, 2.23], [3.35, 11.06, 3.18], [4.7, 6.62, 3.36], [3.35, 2.27, 3.83], [4.7, 9.17, 4.42], [3.35, 4.73, 4.63], [4.69, 0.39, 5.3], [3.35, 7.23, 5.6], [4.7, 2.86, 6.1], [3.35, 9.89, 6.59], [4.7, 5.32, 6.88], [3.35, 0.99, 7.56], [4.7, 7.94, 7.76], [3.35, 3.45, 8.36], [4.7, 10.5, 8.82], [3.35, 6.04, 8.96], [3.36, 8.5, 9.92], [4.68, 1.6, 9.94], [4.7, 4.31, 10.49], [3.35, 10.84, 11.09], [3.37, 6.4, 11.42], [3.35, 2.73, 12.1], [4.66, 8.62, 12.22], [4.69, 0.64, 12.93], [4.67, 4.96, 13.21], [3.34, 9.99, 13.99], [2.78, 7.04, 13.79], [4.69, 2.73, 14.46], [4.7, 0.31, 15.46], [3.33, 4.74, 15.56], [4.77, 9.31, 16.26], [3.36, 2.22, 16.69], [4.78, 6.57, 17.09], [3.36, 11.07, 17.63], [4.7, 4.13, 17.9], [3.35, 8.57, 18.46], [4.7, 1.53, 18.88], [3.36, 6.06, 19.23], [4.71, 10.44, 19.88], [3.36, 3.47, 20.08], [4.71, 7.97, 20.69], [3.37, 0.93, 21.14], [4.71, 5.36, 21.33], [4.7, 2.92, 22.27], [3.36, 9.83, 22.3], [7.39, 4.12, 2.21], [6.04, 8.62, 2.23], [6.04, 11.06, 3.18], [7.38, 6.62, 3.36], [6.04, 2.27, 3.83], [7.38, 9.16, 4.42], [6.04, 4.73, 4.63], [7.38, 0.39, 5.3], [6.04, 7.22, 5.6], [7.38, 2.86, 6.1], [6.04, 9.88, 6.59], [7.38, 5.33, 6.9], [6.04, 0.99, 7.56], [7.38, 7.94, 7.78], [6.04, 3.45, 8.38], [7.38, 10.49, 8.83], [6.04, 6.05, 9.03], [6.04, 8.49, 9.97], [7.37, 1.6, 9.96], [7.38, 4.34, 10.52], [6.03, 10.81, 11.12], [6.03, 6.44, 11.57], [6.04, 2.78, 12.14], [7.37, 8.59, 12.27], [7.38, 0.66, 12.92], [7.37, 5.03, 13.28], [6.03, 9.98, 13.99], [5.86, 7.21, 14.28], [7.38, 2.75, 14.46], [7.39, 0.32, 15.46], [6.04, 4.74, 15.58], [7.4, 9.12, 16.16], [6.04, 2.23, 16.68], [7.4, 6.65, 16.94], [6.08, 11.08, 17.65], [7.38, 4.17, 17.87], [6.1, 8.57, 18.46], [7.39, 1.54, 18.88], [6.09, 6.07, 19.26], [7.4, 10.44, 19.88], [6.05, 3.47, 20.07], [7.4, 7.96, 20.68], [6.05, 0.93, 21.14], [7.41, 5.34, 21.35], [7.39, 2.92, 22.27], [6.05, 9.83, 22.3], [10.07, 4.12, 2.21], [8.73, 8.62, 2.23], [8.73, 11.06, 3.18], [10.07, 6.62, 3.36], [8.73, 2.27, 3.83], [10.07, 9.17, 4.42], [8.73, 4.73, 4.63], [10.07, 0.39, 5.3], [8.72, 7.22, 5.6], [10.06, 2.86, 6.1], [8.72, 9.88, 6.59], [10.06, 5.33, 6.9], [8.72, 0.99, 7.56], [10.06, 7.94, 7.77], [8.72, 3.45, 8.39], [10.06, 10.49, 8.82], [8.72, 6.05, 9.05], [8.72, 8.5, 9.98], [10.06, 1.6, 9.95], [10.07, 4.34, 10.53], [8.72, 10.81, 11.12], [8.72, 6.45, 11.59], [8.72, 2.8, 12.15], [10.07, 8.61, 12.27], [10.05, 0.66, 12.94], [10.06, 5.08, 13.31], [8.72, 9.96, 14.02], [8.55, 7.25, 14.46], [10.07, 2.78, 14.45], [10.08, 0.36, 15.46], [8.72, 4.78, 15.6], [10.07, 9.14, 16.16], [8.73, 2.24, 16.68], [10.07, 6.66, 16.92], [8.74, 11.03, 17.61], [10.08, 4.17, 17.87], [8.75, 8.55, 18.41], [10.08, 1.55, 18.89], [8.75, 6.06, 19.19], [10.09, 10.42, 19.88], [8.74, 3.47, 20.06], [10.08, 7.96, 20.68], [8.74, 0.93, 21.14], [10.09, 5.36, 21.31], [10.08, 2.92, 22.27], [8.74, 9.82, 22.29], [14.63, 7.56, 15.45]]}, "run_times": ["search for forms and paths on the learned potential PET-MAD, 30 runs (107 to 217 atoms): 3 to 3,967 s each on 8 vCPUs (AMD EPYC, Intel Xeon).", "search for forms and paths on the learned potential PET-MAD, 2 runs (215 to 217 atoms): 5,765 to 13,216 s each on 16 vCPUs (AMD EPYC, Intel Xeon).", "r²SCAN relaxations of forms, paths and saddles in the DFT code, 68 runs (215 to 217 atoms): 166 to 3,086 s each on 16 vCPUs (AMD EPYC, AMD EPYC 9755, Intel Xeon, Intel Xeon 6975P-C, Intel Xeon Platinum 8488C).", "r²SCAN single point, with a search for lower electronic states, in the DFT code, 23 runs (107 to 217 atoms): 33 to 96 s each on one H100.", "PBEsol stresses of the perfect crystal, for its lattice, in the DFT code (1 atoms): 6 s on 16 vCPUs (AMD EPYC).", "PBEsol single point, with a search for lower electronic states, in the DFT code, 7 runs (215 to 217 atoms): 35 to 39 s each on one H100.", "RPBE stresses of the perfect crystal, for its lattice, in the DFT code (1 atoms): 5 s on 16 vCPUs (AMD EPYC).", "RPBE single point, with a search for lower electronic states, in the DFT code, 7 runs (215 to 217 atoms): 38 to 45 s each on one H100.", "r²SCAN single point, with a search for lower electronic states, in the DFT code, 2 runs (108 to 216 atoms): 39 to 89 s each on one H200.", "PBEsol single point, with a search for lower electronic states, in the DFT code (216 atoms): 39 s on one H200.", "RPBE single point, with a search for lower electronic states, in the DFT code (216 atoms): 42 s on one H200.", "r²SCAN relaxations of forms, paths and saddles in the DFT code, 16 runs (107 to 109 atoms): 236 to 4,610 s each on 8 vCPUs (AMD EPYC, Intel Xeon).", "r²SCAN single point, with a search for lower electronic states, in the DFT code, 4 runs (108 to 109 atoms): 283 to 557 s each on 16 vCPUs (AMD EPYC, Intel Xeon).", "PBEsol single point, with a search for lower electronic states, in the DFT code, 6 runs (107 to 109 atoms): 139 to 1,728 s each on 8 vCPUs (AMD EPYC, Intel Xeon).", "RPBE single point, with a search for lower electronic states, in the DFT code, 6 runs (107 to 109 atoms): 259 to 1,487 s each on 8 vCPUs (AMD EPYC, Intel Xeon)."]}